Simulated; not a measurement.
{"material": "C2/c SrGeO₃(10-1) on C2/c Ta₂O₅(111)", "family": "junctions of semiconductors and insulators", "design": {"substrate": "Ta2O5", "film": "SrGeO3", "fit": 1}, "method": "One abrupt interface between two stoichiometric slabs in vacuum, at 0 K, with the film strained to the substrate. Indices are on the axes of each space group's standard setting. Each crystal was relaxed beforehand in r²SCAN+rVV10 in VASP. The learned potential PET-MAD ranked its faces and endings, and with D3 chose the arrangement, and but for magnetic metals and some other magnets set the film's thinning and inner displacements and each slab's far face, which DFT holds as they are. r²SCAN+rVV10 in our DFT code (PAW, 480 eV, dipole correction) relaxed up to 6 Å on each side of the interface, and the same atoms of each slab alone, for up to three pairs of endings. The values are those of the pair with the highest work of separation less the cost of its two cuts, which is the potential's less what the bare slabs gain in DFT. Band edges are those of the unstrained bulk crystals in HSE06, plus any spin–orbit shift from r²SCAN in VASP, lined up by the atoms' potentials in each slab's middle, and followed to the interface along any field there.", "check_against_measurements": {"summary": "The valence offsets were compared with published measurements on 103 pairs, whatever face was measured, and the conduction offsets on 40, many of them derived from measured gaps. They were 0.91 and 0.93 eV off (root mean square). Half of the valence offsets were within 0.38 eV, but 19 missed by over 1 eV, and the worst by 3.9 eV. Sorted afterwards, those with a face that is said to be made neutral by a partly filled plane, or with a warning of a field, did no better than predicting no change, and those with a gap of over 6 eV were about 1.2 eV off. The work and the dipole are unchecked. About a fifth of the library was added after this comparison: most of its magnets, ordered alloys and semimetals, every crystal of over 24 atoms, and those with Pr, Nd or a noble gas.", "properties": {"valence offset": {"bar": "missed, with a mean error in a change of 0.92 eV, against a bar of 0.35 and 1.76 for predicting no change", "least_change_taken_as_resolved": "0.95 eV"}, "conduction offset": {"bar": "missed, with a mean error in a change of 0.70 eV, against a bar of 0.35 and 1.42 for predicting no change", "least_change_taken_as_resolved": "0.95 eV"}}}, "known_limit": "Our DFT code often warns that a k-mesh, which is shifted off Γ, lacks the crystal's symmetry. For 107 bulk crystals with that warning, the HSE06 gaps were within 0.1 eV of VASP's. Its effect on the slabs is untested.", "warnings": ["This is the B form of Ta₂O₅, which is made under pressure, and not the form of usual films.", "Only those faces of SrGeO₃ that have small cells were tried, so it may have one of lower energy.", "Nothing tests how far the two crystals would react in time, or whether this interface could be grown. Other faces, endings or oxygen contents can give very different values."], "caution": "Some of these results are doubtful; see the notes after them.", "substrate": {"formula": "Ta2O5", "space_group": "C2/c", "lattice_lengths_A": [12.798, 4.838, 5.511], "face": "(111)", "cells_in_the_ending": 1, "outer_planes_before_relaxing": "O₂, Ta₂O₂ at 0.8 Å, O₂ at 1.3 Å, Ta₂O₂ at 1.9 Å", "on_the_relaxed_bare_face": "each element's outermost atom lies at a depth of 0.0 Å for O and 0.9 Å for Ta", "hse06_gap_eV": 4.69, "r2scan_rvv10_gap_without_spin_orbit_coupling_eV": 3.68, "spin_orbit_coupling_included": true, "bare_ionisation_energy_eV": 8.27, "bare_electron_affinity_eV": 3.58}, "film": {"formula": "SrGeO3", "space_group": "C2/c", "lattice_lengths_A": [12.496, 7.228, 11.258], "face": "(10-1)", "cells_in_the_ending": 1, "outer_planes_before_relaxing": "O₂, Sr₂Ge₂ at 1.3 Å, O₄ at 1.7 Å, O₂ at 1.9 Å", "on_the_relaxed_bare_face": "each element's outermost atom lies at a depth of 0.0 Å for O, 1.1 Å for Sr and 1.2 Å for Ge", "note": "The lattice lengths are the unstrained crystal's, and the bare levels the strained film's.", "hse06_gap_eV": 5.27, "r2scan_rvv10_gap_without_spin_orbit_coupling_eV": 4.02, "spin_orbit_coupling_included": true, "bare_ionisation_energy_eV": 8.09, "bare_electron_affinity_eV": 2.82}, "fit": "1 cell of SrGeO₃(10-1) on 2 of Ta₂O₅(111), with [010] along [01-1], in 100.2 Å² and 288 atoms; the film is strained by +4.5% and −1.5% in the plane and −0.5% along its normal", "values": {"valence_offset_eV": -0.6, "conduction_offset_eV": -0.02, "work_of_separation_J_per_m2": 1.2, "shortest_distance_across_A": 1.9, "interface_dipole_eV": -0.77, "alignment": "between types I and II, as the two conduction edges are nearly level"}, "standard_errors": {}, "definitions": {"valence_offset_eV": "The film's valence edge less the substrate's.", "conduction_offset_eV": "The film's conduction edge less the substrate's.", "work_of_separation_J_per_m2": "The energy to part the interface into two relaxed slabs, with the film still strained.", "shortest_distance_across_A": "The shortest distance between an atom of the substrate and one of the film.", "interface_dipole_eV": "How far joining raises the film's levels against the substrate's, from where a common vacuum level puts them."}, "search": ["the learned potential PET-MAD, with D3's dispersion, relaxed 32 placings, and has a work of separation of 1.18 J/m² for this one", "Ta₂O₅ ends, before relaxing and in one cell of its face, in O₂, Ta₂O₂ at 0.8 Å, O₂ at 1.3 Å, Ta₂O₂ at 1.9 Å", "SrGeO₃ ends, before relaxing and in one cell of its face, in O₂, Sr₂Ge₂ at 1.3 Å, O₄ at 1.7 Å, O₂ at 1.9 Å"], "other_endings": [], "bonding": "shortest distance across 1.90 Å (Ge–O, the film's atom first); contacts within 1.17 times their covalent radii and 0.7 Å of both atoms' shortest: Ge–O 1.0 per nm² at 1.90 Å, O–Ta 4.0 per nm² at 1.94–2.69 Å, Sr–O 3.0 per nm² at 2.34–3.03 Å", "structure": {"cell_A": [[-0.434, 7.32, 0.0], [-13.682, 0.0, 0.0], [0.0, 0.0, 53.76]], "symbols": "O O O Ta O Ta O O Ta O Ta O O O O O O Ta O Ta O O Ta O Ta O O O O O O Ta O Ta O O Ta O Ta O O O O O O Ta O Ta O O Ta O Ta O O O O O O Ta O Ta O O Ta O Ta O O O O O O Ta O Ta O O Ta O Ta O O O O O O Ta O Ta O O Ta O Ta O O O O O O Ta O Ta O O Ta O Ta O O O O O O Ta O Ta O O Ta O Ta O O O O O O Ta O Ta O O Ta O Ta O O O O O O Ta O Ta O O Ta O Ta O O O O O O Ta O Ta O O Ta O Ta O O O O O Sr Sr Ge Ge O O O O O O Sr Sr Ge Ge O O O O O O O O Ge Ge Sr Sr O O O O Sr Sr Ge Ge O O O O O O Sr Sr Ge Ge O O O O O O O O Ge Ge Sr Sr O O O O Sr Sr Ge Ge O O O O O O Sr Sr Ge Ge O O O O O O O O Ge Ge Sr Sr O O O O Sr Sr Ge Ge O O O O O O Sr Sr Ge Ge O O O O O O O O Ge Ge Sr Sr O O", "substrate_atoms": 168, "positions_from_the_learned_potential_A": [[-6.87, 6.26, 7.15], [-4.0, 6.93, 7.29], [-4.94, 4.12, 7.76], [-6.81, 4.46, 7.96], [-1.94, 4.38, 7.92], [-6.7, 0.58, 8.1], [-13.77, 2.36, 7.58], [-3.2, 2.03, 8.6], [-3.42, 3.82, 8.94], [-1.33, 0.1, 9.04], [-3.3, 0.09, 8.93], [-5.3, 0.64, 9.32], [-6.69, 4.94, 9.67], [-4.1, 5.66, 9.85], [-4.88, 3.2, 10.49], [-2.33, 3.85, 10.64], [-3.28, 0.96, 11.11], [-5.23, 1.49, 11.37], [-0.33, 1.55, 11.33], [-5.42, 5.09, 11.34], [-5.84, 6.84, 11.7], [-1.87, 6.3, 11.92], [-1.75, 0.75, 12.33], [-6.88, 4.29, 12.31], [-1.94, 4.38, 12.35], [-3.99, 4.94, 12.65], [-4.95, 2.04, 13.07], [-2.38, 2.63, 13.2], [-3.16, 0.18, 13.83], [-0.59, 0.76, 13.96], [-1.99, 5.19, 14.38], [-4.02, 5.73, 14.64], [-5.93, 5.82, 14.65], [-3.79, 2.04, 14.67], [-4.12, 3.8, 15.09], [-6.99, 3.23, 15.24], [-0.48, 4.99, 15.66], [-5.18, 1.21, 15.68], [-0.25, 1.3, 15.69], [-2.28, 1.84, 15.95], [-3.67, 6.27, 16.37], [-1.1, 6.85, 16.5], [-1.89, 4.4, 17.13], [-6.16, 4.99, 17.26], [-0.28, 2.09, 17.68], [-2.31, 2.63, 17.94], [-4.22, 2.73, 17.95], [-2.51, 6.26, 17.97], [-2.41, 0.71, 18.39], [-5.28, 0.13, 18.54], [-5.61, 1.89, 18.96], [-3.9, 5.43, 18.98], [-5.81, 5.53, 18.99], [-1.0, 6.07, 19.25], [-1.96, 3.17, 19.67], [-6.23, 3.76, 19.8], [-0.17, 1.3, 20.43], [-4.45, 1.89, 20.56], [-5.84, 6.32, 20.98], [-1.03, 6.88, 21.29], [-2.93, 6.96, 21.3], [-0.81, 3.18, 21.29], [-1.11, 4.95, 21.71], [-4.02, 4.39, 21.89], [-4.36, 6.14, 22.28], [-2.22, 2.38, 22.28], [-4.15, 2.42, 22.28], [-6.12, 2.96, 22.56], [-0.2, 0.12, 23.0], [-4.52, 0.71, 23.15], [-5.72, 5.59, 23.78], [-3.13, 6.18, 23.87], [-4.1, 3.29, 24.31], [-6.01, 3.85, 24.66], [-1.14, 3.86, 24.45], [-5.95, 0.11, 24.73], [-6.2, 1.9, 25.22], [-2.5, 1.36, 25.35], [-2.54, 3.26, 25.46], [-0.98, 6.76, 25.64], [-2.98, 6.72, 25.6], [-4.9, 7.05, 25.9], [-5.91, 4.37, 26.36], [-3.05, 4.92, 26.32], [-13.71, 6.26, 7.15], [-10.84, 6.93, 7.29], [-11.78, 4.12, 7.76], [-13.65, 4.46, 7.96], [-8.78, 4.38, 7.92], [-13.54, 0.58, 8.1], [-6.93, 2.36, 7.58], [-10.04, 2.03, 8.6], [-10.26, 3.82, 8.94], [-8.17, 0.1, 9.04], [-10.14, 0.09, 8.93], [-12.14, 0.64, 9.32], [-13.53, 4.94, 9.67], [-10.94, 5.66, 9.85], [-11.73, 3.2, 10.49], [-9.17, 3.85, 10.64], [-10.12, 0.96, 11.11], [-12.08, 1.49, 11.37], [-7.17, 1.55, 11.33], [-12.27, 5.09, 11.34], [-12.68, 6.84, 11.7], [-8.71, 6.3, 11.92], [-8.59, 0.75, 12.33], [-13.72, 4.29, 12.31], [-8.78, 4.38, 12.35], [-10.83, 4.94, 12.65], [-11.79, 2.04, 13.07], [-9.22, 2.63, 13.2], [-10.0, 0.18, 13.83], [-7.43, 0.76, 13.96], [-8.83, 5.19, 14.38], [-10.86, 5.73, 14.64], [-12.77, 5.82, 14.65], [-10.63, 2.04, 14.67], [-10.96, 3.8, 15.09], [-13.83, 3.23, 15.24], [-7.32, 4.99, 15.66], [-12.02, 1.21, 15.68], [-7.09, 1.3, 15.69], [-9.12, 1.84, 15.95], [-10.51, 6.27, 16.37], [-7.94, 6.85, 16.5], [-8.73, 4.4, 17.13], [-13.0, 4.99, 17.26], [-7.12, 2.09, 17.68], [-9.15, 2.63, 17.94], [-11.06, 2.73, 17.95], [-9.35, 6.26, 17.97], [-9.25, 0.71, 18.39], [-12.12, 0.13, 18.54], [-12.45, 1.89, 18.96], [-10.74, 5.43, 18.98], [-12.65, 5.53, 18.99], [-7.84, 6.07, 19.25], [-8.8, 3.17, 19.67], [-13.07, 3.76, 19.8], [-7.02, 1.3, 20.43], [-11.29, 1.89, 20.56], [-12.68, 6.32, 20.98], [-7.85, 6.88, 21.3], [-9.76, 6.97, 21.3], [-7.63, 3.19, 21.29], [-7.95, 4.95, 21.7], [-10.85, 4.38, 21.86], [-11.2, 6.14, 22.23], [-9.05, 2.39, 22.31], [-10.97, 2.42, 22.26], [-12.96, 2.95, 22.53], [-7.06, 0.1, 23.02], [-11.32, 0.7, 23.13], [-12.55, 5.59, 23.74], [-9.96, 6.1, 23.86], [-10.94, 3.24, 24.27], [-12.88, 3.83, 24.57], [-7.95, 3.89, 24.45], [-12.77, 0.11, 24.69], [-13.03, 1.9, 25.16], [-9.14, 1.26, 25.2], [-9.34, 3.09, 25.32], [-7.82, 6.68, 25.68], [-9.81, 6.66, 25.55], [-11.68, 7.13, 25.89], [-12.7, 4.39, 26.24], [-10.0, 4.82, 26.26], [-9.89, 0.01, 46.61], [-3.54, 5.56, 46.56], [-5.4, 6.67, 45.44], [-12.17, 6.28, 45.47], [-8.93, 0.61, 45.36], [-2.41, 5.13, 45.38], [-2.19, 3.36, 45.06], [-8.99, 2.4, 45.11], [-11.45, 4.11, 44.9], [-4.5, 1.54, 44.84], [-7.28, 0.28, 44.94], [-0.78, 5.62, 45.08], [-13.52, 2.93, 43.92], [-6.64, 2.76, 43.97], [-3.18, 2.28, 44.05], [-10.06, 3.45, 44.12], [-3.27, 5.82, 43.9], [-10.24, 7.24, 43.88], [-5.94, 5.32, 43.31], [-12.52, 0.34, 43.35], [-1.94, 1.53, 43.1], [-8.87, 4.26, 43.18], [-10.91, 2.48, 42.86], [-4.13, 3.25, 42.84], [-4.34, 5.03, 42.71], [-10.94, 0.7, 42.73], [-8.16, 6.45, 42.49], [-1.38, 6.69, 42.47], [-0.39, 4.07, 41.91], [-7.07, 1.72, 41.91], [-3.58, 5.4, 41.21], [-10.16, 0.42, 41.23], [-9.44, 2.96, 40.73], [-2.52, 2.85, 40.74], [-13.22, 4.43, 40.46], [-6.18, 1.45, 40.46], [-6.61, 6.98, 40.31], [-13.41, 6.21, 40.31], [-1.49, 0.61, 40.15], [-8.7, 5.18, 40.13], [-11.6, 4.11, 39.98], [-4.6, 1.87, 39.96], [-4.08, 6.58, 39.17], [-10.93, 6.59, 39.17], [-7.49, 5.91, 39.15], [-0.68, 7.25, 39.18], [-7.22, 2.18, 39.19], [-0.51, 3.66, 39.15], [-9.82, 1.73, 38.34], [-3.13, 3.97, 38.37], [-6.24, 5.24, 38.19], [-12.72, 0.66, 38.21], [-1.56, 6.19, 38.03], [-8.44, 6.95, 38.02], [-8.19, 1.42, 37.87], [-1.55, 4.39, 37.87], [-11.98, 2.88, 37.6], [-5.21, 3.0, 37.58], [-4.16, 0.38, 37.05], [-11.26, 5.37, 37.07], [-7.33, 1.8, 36.43], [-0.66, 4.14, 36.42], [-13.63, 6.62, 35.88], [-6.72, 6.51, 35.9], [-3.3, 0.77, 35.61], [-10.38, 5.11, 35.62], [-10.37, 3.32, 35.46], [-3.48, 2.55, 35.46], [-5.69, 4.27, 35.3], [-12.45, 1.52, 35.28], [-1.67, 0.45, 35.14], [-8.79, 5.54, 35.11], [-7.84, 2.92, 34.32], [-1.0, 2.93, 34.32], [-11.25, 2.25, 34.31], [-4.44, 3.59, 34.33], [-11.42, 5.85, 34.34], [-4.27, 0.0, 34.3], [-0.33, 5.39, 33.5], [-6.89, 0.31, 33.53], [-10.0, 1.58, 33.34], [-3.23, 4.32, 33.36], [-5.32, 2.53, 33.18], [-12.2, 3.29, 33.17], [-12.39, 5.08, 33.02], [-5.31, 0.73, 33.02], [-2.49, 6.54, 32.75], [-9.4, 6.66, 32.74], [-8.4, 4.04, 32.2], [-1.15, 1.62, 32.36], [-11.55, 5.48, 31.59], [-4.42, 0.44, 31.57], [-3.83, 3.1, 31.03], [-10.48, 2.82, 31.03], [-7.57, 4.51, 30.78], [-0.46, 1.34, 30.83], [-1.22, 6.94, 30.58], [-7.81, 6.27, 30.69], [-9.54, 0.63, 30.31], [-3.23, 5.24, 29.91], [-5.94, 4.19, 30.3], [-12.57, 1.62, 30.19], [-12.03, 6.48, 29.45], [-5.31, 6.66, 29.4], [-1.86, 5.98, 29.19], [-8.68, 7.24, 29.42], [-1.59, 2.22, 29.75], [-8.49, 3.85, 29.42], [-4.19, 1.8, 28.79], [-11.15, 4.08, 28.9], [-0.41, 5.29, 28.65], [-6.89, 0.62, 28.7], [-9.53, 6.23, 28.2], [-2.61, 7.25, 28.0], [-2.55, 1.65, 28.36], [-9.65, 4.38, 28.09], [-6.43, 2.79, 28.07], [-13.22, 3.13, 28.13], [-1.88, 2.82, 27.27], [-8.94, 2.92, 27.21]], "relaxed_positions_A": [[-6.87, 6.26, 7.15], [-4.0, 6.93, 7.29], [-4.94, 4.12, 7.76], [-6.81, 4.46, 7.96], [-1.94, 4.38, 7.92], [-6.7, 0.58, 8.1], [-13.77, 2.36, 7.58], [-3.2, 2.03, 8.6], [-3.42, 3.82, 8.94], [-1.33, 0.1, 9.04], [-3.3, 0.09, 8.93], [-5.3, 0.64, 9.32], [-6.69, 4.94, 9.67], [-4.1, 5.66, 9.85], [-4.88, 3.2, 10.49], [-2.33, 3.85, 10.64], [-3.28, 0.96, 11.11], [-5.23, 1.49, 11.37], [-0.33, 1.55, 11.33], [-5.42, 5.09, 11.34], [-5.84, 6.84, 11.7], [-1.87, 6.3, 11.92], [-1.75, 0.75, 12.33], [-6.88, 4.29, 12.31], [-1.94, 4.38, 12.35], [-3.99, 4.94, 12.65], [-4.95, 2.04, 13.07], [-2.38, 2.63, 13.2], [-3.16, 0.18, 13.83], [-0.59, 0.76, 13.96], [-1.99, 5.19, 14.38], [-4.02, 5.73, 14.64], [-5.93, 5.82, 14.65], [-3.79, 2.04, 14.67], [-4.12, 3.8, 15.09], [-6.99, 3.23, 15.24], [-0.48, 4.99, 15.66], [-5.18, 1.21, 15.68], [-0.25, 1.3, 15.69], [-2.28, 1.84, 15.95], [-3.67, 6.27, 16.37], [-1.1, 6.85, 16.5], [-1.89, 4.4, 17.13], [-6.16, 4.99, 17.26], [-0.28, 2.09, 17.68], [-2.31, 2.63, 17.94], [-4.22, 2.73, 17.95], [-2.51, 6.26, 17.97], [-2.41, 0.71, 18.39], [-5.28, 0.13, 18.54], [-5.61, 1.89, 18.96], [-3.9, 5.43, 18.98], [-5.81, 5.53, 18.99], [-1.0, 6.07, 19.25], [-1.96, 3.17, 19.67], [-6.23, 3.76, 19.8], [-0.17, 1.3, 20.43], [-4.45, 1.89, 20.56], [-5.84, 6.32, 20.98], [-1.04, 6.88, 21.28], [-2.94, 6.97, 21.29], [-0.81, 3.17, 21.29], [-1.11, 4.94, 21.7], [-4.02, 4.39, 21.89], [-4.36, 6.14, 22.28], [-2.22, 2.37, 22.29], [-4.14, 2.42, 22.28], [-6.12, 2.95, 22.56], [-0.2, 0.1, 22.99], [-4.53, 0.71, 23.15], [-5.72, 5.57, 23.77], [-3.13, 6.19, 23.87], [-4.1, 3.28, 24.3], [-6.01, 3.83, 24.66], [-1.15, 3.86, 24.43], [-5.94, 0.08, 24.72], [-6.19, 1.88, 25.21], [-2.49, 1.36, 25.38], [-2.54, 3.27, 25.46], [-0.97, 6.72, 25.62], [-2.97, 6.73, 25.59], [-4.9, 7.04, 25.9], [-5.91, 4.36, 26.35], [-3.04, 4.93, 26.34], [-13.71, 6.26, 7.15], [-10.84, 6.93, 7.29], [-11.78, 4.12, 7.76], [-13.65, 4.46, 7.96], [-8.78, 4.38, 7.92], [-13.54, 0.58, 8.1], [-6.93, 2.36, 7.58], [-10.04, 2.03, 8.6], [-10.26, 3.82, 8.94], [-8.17, 0.1, 9.04], [-10.14, 0.09, 8.93], [-12.14, 0.64, 9.32], [-13.53, 4.94, 9.67], [-10.94, 5.66, 9.85], [-11.73, 3.2, 10.49], [-9.17, 3.85, 10.64], [-10.12, 0.96, 11.11], [-12.08, 1.49, 11.37], [-7.17, 1.55, 11.33], [-12.27, 5.09, 11.34], [-12.68, 6.84, 11.7], [-8.71, 6.3, 11.92], [-8.59, 0.75, 12.33], [-13.72, 4.29, 12.31], [-8.78, 4.38, 12.35], [-10.83, 4.94, 12.65], [-11.79, 2.04, 13.07], [-9.22, 2.63, 13.2], [-10.0, 0.18, 13.83], [-7.43, 0.76, 13.96], [-8.83, 5.19, 14.38], [-10.86, 5.73, 14.64], [-12.77, 5.82, 14.65], [-10.63, 2.04, 14.67], [-10.96, 3.8, 15.09], [-13.83, 3.23, 15.24], [-7.32, 4.99, 15.66], [-12.02, 1.21, 15.68], [-7.09, 1.3, 15.69], [-9.12, 1.84, 15.95], [-10.51, 6.27, 16.37], [-7.94, 6.85, 16.5], [-8.73, 4.4, 17.13], [-13.0, 4.99, 17.26], [-7.12, 2.09, 17.68], [-9.15, 2.63, 17.94], [-11.06, 2.73, 17.95], [-9.35, 6.26, 17.97], [-9.25, 0.71, 18.39], [-12.12, 0.13, 18.54], [-12.45, 1.89, 18.96], [-10.74, 5.43, 18.98], [-12.65, 5.53, 18.99], [-7.84, 6.07, 19.25], [-8.8, 3.17, 19.67], [-13.07, 3.76, 19.8], [-7.02, 1.3, 20.43], [-11.29, 1.89, 20.56], [-12.68, 6.32, 20.98], [-7.86, 6.88, 21.29], [-9.77, 6.97, 21.29], [-7.63, 3.18, 21.29], [-7.96, 4.94, 21.7], [-10.85, 4.38, 21.86], [-11.21, 6.14, 22.23], [-9.04, 2.38, 22.31], [-10.97, 2.42, 22.26], [-12.96, 2.94, 22.53], [-7.06, 0.08, 23.02], [-11.32, 0.69, 23.13], [-12.54, 5.57, 23.73], [-9.96, 6.1, 23.86], [-10.95, 3.24, 24.26], [-12.89, 3.81, 24.58], [-7.95, 3.88, 24.44], [-12.77, 0.09, 24.67], [-13.03, 1.87, 25.14], [-9.13, 1.26, 25.23], [-9.35, 3.09, 25.32], [-7.82, 6.66, 25.67], [-9.8, 6.66, 25.55], [-11.68, 7.11, 25.89], [-12.7, 4.37, 26.24], [-10.01, 4.81, 26.26], [-9.91, 0.02, 46.6], [-3.56, 5.57, 46.55], [-5.42, 6.68, 45.42], [-12.2, 6.28, 45.46], [-8.95, 0.62, 45.35], [-2.43, 5.14, 45.37], [-2.21, 3.37, 45.04], [-9.01, 2.41, 45.1], [-11.47, 4.12, 44.89], [-4.52, 1.54, 44.83], [-7.3, 0.29, 44.93], [-0.8, 5.63, 45.07], [-13.54, 2.94, 43.91], [-6.66, 2.76, 43.96], [-3.2, 2.29, 44.03], [-10.08, 3.46, 44.11], [-3.29, 5.83, 43.89], [-10.27, 7.25, 43.87], [-5.96, 5.33, 43.29], [-12.54, 0.35, 43.34], [-1.96, 1.54, 43.09], [-8.89, 4.27, 43.17], [-10.93, 2.49, 42.85], [-4.15, 3.26, 42.83], [-4.36, 5.04, 42.7], [-10.96, 0.71, 42.72], [-8.18, 6.45, 42.48], [-1.4, 6.69, 42.45], [-0.41, 4.08, 41.9], [-7.1, 1.72, 41.89], [-3.6, 5.4, 41.2], [-10.19, 0.43, 41.22], [-9.46, 2.97, 40.72], [-2.55, 2.86, 40.73], [-13.24, 4.44, 40.45], [-6.2, 1.46, 40.45], [-6.63, 6.99, 40.29], [-13.43, 6.22, 40.3], [-1.51, 0.61, 40.14], [-8.72, 5.19, 40.12], [-11.62, 4.12, 39.97], [-4.62, 1.88, 39.95], [-4.11, 6.59, 39.15], [-10.95, 6.59, 39.15], [-7.51, 5.92, 39.14], [-0.7, 7.26, 39.17], [-7.25, 2.19, 39.17], [-0.53, 3.67, 39.13], [-9.84, 1.74, 38.33], [-3.15, 3.98, 38.36], [-6.26, 5.25, 38.18], [-12.74, 0.67, 38.2], [-1.58, 6.2, 38.02], [-8.46, 6.96, 38.01], [-8.21, 1.43, 37.86], [-1.57, 4.4, 37.86], [-12.0, 2.89, 37.59], [-5.23, 3.01, 37.57], [-4.18, 0.38, 37.04], [-11.28, 5.38, 37.06], [-7.35, 1.81, 36.42], [-0.69, 4.14, 36.41], [-13.65, 6.63, 35.87], [-6.74, 6.52, 35.89], [-3.32, 0.78, 35.6], [-10.4, 5.12, 35.61], [-10.39, 3.33, 35.45], [-3.51, 2.56, 35.45], [-5.71, 4.27, 35.29], [-12.48, 1.53, 35.27], [-1.7, 0.46, 35.13], [-8.82, 5.54, 35.1], [-7.87, 2.93, 34.31], [-1.03, 2.93, 34.31], [-11.27, 2.26, 34.29], [-4.46, 3.6, 34.32], [-11.44, 5.85, 34.33], [-4.29, 0.01, 34.29], [-0.35, 5.4, 33.48], [-6.91, 0.32, 33.51], [-10.02, 1.59, 33.33], [-3.25, 4.33, 33.35], [-5.34, 2.54, 33.17], [-12.22, 3.3, 33.16], [-12.41, 5.09, 33.01], [-5.33, 0.74, 33.01], [-2.51, 6.55, 32.74], [-9.42, 6.67, 32.73], [-8.42, 4.05, 32.2], [-1.16, 1.62, 32.37], [-11.56, 5.49, 31.58], [-4.44, 0.45, 31.57], [-3.84, 3.11, 31.02], [-10.49, 2.83, 31.03], [-7.57, 4.53, 30.78], [-0.47, 1.34, 30.83], [-1.26, 6.95, 30.58], [-7.81, 6.29, 30.69], [-9.54, 0.65, 30.31], [-3.23, 5.23, 29.88], [-5.94, 4.21, 30.31], [-12.57, 1.61, 30.19], [-12.02, 6.51, 29.43], [-5.31, 6.67, 29.39], [-1.87, 6.0, 29.17], [-8.68, 7.25, 29.42], [-1.6, 2.23, 29.75], [-8.49, 3.88, 29.41], [-4.19, 1.81, 28.78], [-11.15, 4.1, 28.9], [-0.4, 5.33, 28.64], [-6.89, 0.63, 28.68], [-9.53, 6.23, 28.19], [-2.6, 7.26, 27.99], [-2.55, 1.66, 28.35], [-9.65, 4.38, 28.08], [-6.43, 2.8, 28.08], [-13.24, 3.17, 28.17], [-1.87, 2.84, 27.27], [-8.95, 2.92, 27.21]], "largest_force_eV_per_A": 0.075}, "notes_on_the_results": {"warnings": ["The joined cell has rearranged, moving an atom of O in SrGeO₃ by 1.4 Å, and another search could end elsewhere.", "Alone, the slab of Ta₂O₅ has rearranged, moving an atom of O by 1.2 Å. Its bare levels are that slab's, and the work is measured against it."]}, "run_times": ["structure search with the learned potential PET-MAD and D3 (288 atoms): 1,280 s on 16 vCPUs (AMD EPYC).", "r²SCAN+rVV10 potentials and edges of a bulk crystal in our DFT code, 2 runs (14 to 30 atoms): 9 to 19 s each on 16 vCPUs (AMD EPYC, Intel Xeon).", "HSE06 band edges of a bulk crystal in our DFT code (14 atoms): 10 s on 16 vCPUs (AMD EPYC).", "HSE06 band edges of a bulk crystal in our DFT code (30 atoms): 25 s on 60 vCPUs (Intel Xeon).", "r²SCAN+rVV10 relaxation of a slab in our DFT code, 3 runs (120 to 288 atoms): 127 to 730 s each on 16 vCPUs (AMD EPYC, Intel Xeon).", "r²SCAN+rVV10 single point of a slab in our DFT code (288 atoms): 516 s on 60 vCPUs (Intel Xeon).", "r²SCAN+rVV10 single point of a slab in our DFT code, 2 runs (120 to 168 atoms): 100 to 167 s each on 16 vCPUs (AMD EPYC)."]}